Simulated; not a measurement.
{"property": "nucleation of a metal on a surface: a small cluster, flat against heaped", "metal": "Al", "atoms": 4, "substrate": "bare RuO₂(110)", "series": ["Al clusters on bare RuO₂(110), by the number of atoms", "Clusters of 4 atoms on bare RuO₂(110), by the metal", "Clusters of 4 Al atoms, by the substrate"], "slab": "The slab was cut from the bulk crystal, with 3 trilayers. The lowest is held at the bulk's places. Its cell has 108 atoms. This slab's lowest state is magnetic in r²SCAN+rVV10, and more weakly so in RPBE, which wasn't checked against a measurement.", "method": "Plane-wave PAW DFT, with a dipole correction, a 3×3 k-mesh and 0.15 eV of Gaussian smearing, from which the energies are extrapolated to none. PBEsol (cutoff 510 eV) chose the structures. r²SCAN+rVV10 (570 eV) and RPBE (510 eV) relaxed those again wherever they give a value, with no wider search. All are on r²SCAN+rVV10's lattice. In the DFT code each final energy had a search for lower electronic states with collinear spins, which doesn't try every magnetic order. There is no spin–orbit, zero-point or thermal term, and no vibrations were calculated. The free atom is in each method's lowest state, which needn't be the real atom's.", "search": "The learned potentials PET-MAD-S v1.6.0 and PET-OMat-S v1.0.0 (with D3) and a third one relaxed 450 random, grown and altered starts, and any that split or came within 4.3 Å of its periodic image was dropped. PBEsol at 450 eV on a 2×2 k-mesh shifted off Γ began to relax 22 of their low structures, and went on with 9, of which 4 had the full settings. A potential also chose some of the relaxations' steps, but every structure here ends on DFT's own forces (at most 0.06 eV/Å, or 0.08 in the other relaxed methods).", "definitions": "A cluster is heaped if an atom sits on top of others, or stands over 1.2 Å above one and clearly further from the slab, so an upright one counts. Any other is called flat, and can be tilted, puckered or even three-dimensional. Either may be a saddle. One under which a bond of the slab has parted counts apart, as reacted. Reactions, alloying and defects weren't searched for. But for their difference, the energies are of the lower of flat and heaped, and a positive binding is a gain.", "known_errors": "This method missed our own marks against measurements. In r²SCAN+rVV10, dimers' binding on metals had a median error of 47% (0.09 eV; always guessing the measured median gives 34%), too strong in 6 of 14, with the right sign in 10 of 11 changes over 0.1 eV. Lone atoms' binding, nearly all on metals, had a median error of 26% (0.53 eV; always guessing the measured median gives 15%), too strong in 21 of 26, with the right sign in 48 of 62 changes over 0.1 eV. Whether the flat cluster of six is the lower gave the observed wetting in 50 of 59 pairs, and wrongly said 'wets' in 9 and 'does not wet' in 0, while guessing that metals alone are wetted gets 50. No nitride, silica or passivated face was among these. A search of twice the effort from another seed, on 25 random pairs of this sort, ended over 0.1 eV lower for 8 of 129 structures and as much higher for 1 (by at most 1.2 eV, or 11% of that one's binding against free atoms). It found 6 forms that the first hadn't, and missed 3. With a denser mesh (and a metal one layer thicker) or a wider sheet, the binding per atom of 12 clusters of four against free atoms moved by at most 0.09 eV (2%). Heaped less flat moved by at most 0.11 eV (10% of its mean size), but for one case whose new search missed the lowest heap, by 2.0 eV.", "doubts": ["Some of these results are doubtful; see the notes after them."], "energies_eV": {"heaped less flat, for the whole cluster (positive if flat is lower)": {"PBEsol": 1.02, "r²SCAN+rVV10": 0.94, "RPBE": 0.71}, "binding per atom, against lone adatoms": {"PBEsol": 0.27, "r²SCAN+rVV10": -0.03, "RPBE": 0.06}, "binding of the last atom, against a lone adatom": {"PBEsol": 0.38, "r²SCAN+rVV10": 0.02, "RPBE": 0.25}, "energy per atom over the bulk metal": {"PBEsol": -1.02, "r²SCAN+rVV10": -1.18, "RPBE": -0.82}, "binding per atom, against free atoms": {"PBEsol": 4.83, "r²SCAN+rVV10": 4.92, "RPBE": 3.97}, "binding against two clusters, of 2 and 2 atoms": {"PBEsol": -1.11, "r²SCAN+rVV10": -1.39, "RPBE": -1.24}}, "agreement_on_the_sign": {"heaped less flat, for the whole cluster (positive if flat is lower)": "all 3 methods agree", "binding per atom, against lone adatoms": "too close to tell, as a value is within 0.04 eV of zero"}, "reacted_over_the_lowest_intact_in_PBEsol_eV": -2.96, "structures_in_PBEsol": {"surface_cell_ang": [[11.25, 0.0], [-4.16, 10.45]], "flat": {"shape": "planar", "raised_atoms": 0, "distances_between_neighbours_ang": [2.63, 2.84, 3.01], "each_atom's_nearest_in_the_slab_ang": ["O 1.79, O 1.87", "O 1.85, O 1.85, O 1.89", "O 1.75, O 1.86", "O 1.80, O 1.99"], "heights_over_the_clean_slab's_highest_atom_but_H_ang": [0.52, 0.46, 0.59, 0.63], "largest_move_of_a_slab_atom_but_H_ang": 0.56, "bader_charge_e": 6.3, "atoms'_Hirshfeld_moments_muB": [0.0, 0.0, 0.0, 0.0], "moment_of_the_cell_muB": 3.6, "work_function_eV": 4.39, "binding_within_the_cluster_lifted_off_and_frozen_eV": 5.23, "binding_of_that_frozen_cluster_to_the_slab_eV": 14.09, "distance_to_its_periodic_image_ang": 5.4, "atoms_from_its_middle_ang": ["Al -2.24 0.83 -0.03", "Al -0.16 2.76 -0.09", "Al 2.23 -2.60 0.04", "Al 0.17 -0.98 0.08"], "nearest_slab_atoms_ang": ["O 1.14 -3.91 -0.39", "O -3.78 -0.04 -0.31", "O -1.34 -1.84 -0.40", "O -0.51 4.55 -0.41", "O -0.26 2.53 -1.93", "O 3.55 -3.14 -1.16", "O -1.66 0.47 -1.77", "O 1.70 3.00 -0.33", "O 0.96 -1.32 -1.71", "Ru -2.31 2.43 -1.87", "Ru 0.93 4.14 -1.80", "Ru 0.36 0.62 -1.82", "Ru 3.01 -1.08 -1.80", "Ru -2.76 -1.18 -1.72", "Ru -0.17 -2.96 -1.73", "Ru 2.42 -4.79 -1.70", "O -4.24 2.28 -1.71", "O 2.30 0.70 -1.71", "O 1.17 -3.81 -2.89"]}, "heaped": {"shape": "three-dimensional", "raised_atoms": 1, "distances_between_neighbours_ang": [2.5, 2.53, 2.59, 2.99], "each_atom's_nearest_in_the_slab_ang": ["Ru 3.31", "O 1.83, O 1.84, O 2.00", "O 1.76, O 1.96", "O 1.75, O 1.85"], "heights_over_the_clean_slab's_highest_atom_but_H_ang": [2.08, 0.75, 0.62, 0.65], "largest_move_of_a_slab_atom_but_H_ang": 0.33, "atoms'_Hirshfeld_moments_muB": [0.0, 0.0, 0.0, 0.0], "moment_of_the_cell_muB": 2.5, "work_function_eV": 4.56, "binding_within_the_cluster_lifted_off_and_frozen_eV": 6.26, "binding_of_that_frozen_cluster_to_the_slab_eV": 12.04, "distance_to_its_periodic_image_ang": 7.8, "atoms_from_its_middle_ang": ["Al 0.28 0.10 1.06", "Al 0.94 2.11 -0.27", "Al -1.83 -0.25 -0.40", "Al 0.61 -1.96 -0.38"], "nearest_slab_atoms_ang": ["O -0.66 -3.06 -0.87", "O -3.26 -1.17 -0.86", "O 2.66 2.25 -0.89", "O 0.31 3.77 -0.77", "O 1.70 -2.29 -1.84", "O -0.94 -0.51 -2.12", "O 0.47 1.60 -2.16", "Ru 1.59 3.25 -2.29", "Ru 1.09 -0.29 -2.13", "Ru -1.53 1.45 -2.25", "Ru -2.02 -2.18 -2.20", "Ru 0.59 -4.00 -2.19", "O -3.50 1.26 -2.17", "O 1.86 -4.82 -1.05", "Ru -4.59 -0.34 -2.15"]}, "reacted": {"shape": "a line", "distances_between_neighbours_ang": [2.98, 2.98, 3.17], "each_atom's_nearest_in_the_slab_ang": ["O 1.73, O 1.75, O 1.85", "O 1.73, O 1.75, O 1.85", "O 1.72, O 1.78, O 1.84", "O 1.72, O 1.78, O 1.84"], "heights_over_the_clean_slab's_highest_atom_but_H_ang": [0.93, 0.93, 0.74, 0.74], "slab_bonds_parted": {"O–Ru": 6}, "largest_move_of_a_slab_atom_but_H_ang": 2.2, "bader_charge_e": 9.6, "atoms'_Hirshfeld_moments_muB": [0.0, 0.0, 0.0, 0.0], "moment_of_the_cell_muB": 3.6, "work_function_eV": 4.66, "distance_to_its_periodic_image_ang": 6.3, "atoms_from_its_middle_ang": ["Al 1.35 -0.83 0.09", "Al -1.27 0.95 0.09", "Al -3.81 2.49 -0.09", "Al 3.73 -2.62 -0.09"], "nearest_slab_atoms_ang": ["O 2.77 -1.54 0.84", "O -2.46 2.00 0.84", "O 0.11 0.16 0.79", "O 4.48 -4.17 -0.53", "O -5.53 2.62 -0.53", "O -3.31 3.32 -1.66", "O 4.31 -1.85 -1.66", "O -0.76 1.61 -1.56", "O 1.78 -0.11 -1.56", "Ru 3.12 -3.55 -2.12", "Ru -4.46 1.58 -2.12", "Ru -1.97 -0.06 -2.10", "Ru 0.67 -1.85 -2.10", "Ru 3.75 0.07 -2.09", "Ru -1.32 3.51 -2.09"]}}, "lone_adatom": {"binding_against_the_free_atom_eV": {"PBEsol": 4.56, "r²SCAN+rVV10": 4.95, "RPBE": 3.91}, "in_PBEsol": {"each_atom's_nearest_in_the_slab_ang": ["O 1.84, O 1.84, O 1.92"], "heights_over_the_clean_slab's_highest_atom_but_H_ang": [0.76], "largest_move_of_a_slab_atom_but_H_ang": 0.26, "bader_charge_e": 1.78, "atoms'_Hirshfeld_moments_muB": [-0.6], "moment_of_the_cell_muB": 4.8, "work_function_eV": 4.99}}, "free_atom's_unpaired_electrons": {"PBEsol": 1.0, "r²SCAN+rVV10": 1.0, "RPBE": 1.0}, "bulk_metal_cohesive_energy_eV": {"PBEsol": 3.81, "r²SCAN+rVV10": 3.74, "RPBE": 3.16}, "clean_slab_in_PBEsol": {"work_function_eV": 5.39}, "other_runs": "Those of the lone adatom, the clean slab and the other references are in this pair's record of two atoms, and each smaller cluster's in its own.", "notes_on_the_results": {"doubts": ["With 4 Al a learned potential gave a lower structure that came too near its periodic image, such as an endless chain, so a larger cell may hold a lower and longer shape.", "With 2, 3 and 4 Al a reacted structure lies lower in PBEsol, so the intact ones that the energies use are only metastable.", "The clean slab is magnetic in PBEsol, r²SCAN+rVV10 and RPBE, which may be an artefact, and the energies there include whatever of that magnetism the metal quenches."]}, "run_times": ["relaxations with a learned potential, and not DFT, 5 runs (112 atoms): 1 to 38 s each on one shared H100.", "search for a cluster's structures on the learned potential PET-MAD-S v1.6.0 (112 atoms): 1,301 s on 8 vCPUs (AMD EPYC).", "search for a cluster's structures on the learned potential PET-OMat-S v1.0.0 (112 atoms): 650 s on 8 vCPUs (AMD EPYC).", "PBEsol points of a first look at a cluster, in the DFT code, 9 runs (112 atoms): 124 to 356 s each on 16 vCPUs (AMD EPYC, AMD EPYC 9755, Intel Xeon, Intel Xeon 6975P-C, Intel Xeon Platinum 8488C).", "PBEsol points of a first look at a cluster (first steps chosen on PET-OMat-S v1.0.0, corrected to them), in the DFT code, 6 runs (112 atoms): 121 to 547 s each on 16 vCPUs (AMD EPYC, Intel Xeon, Intel Xeon 6975P-C).", "PBEsol points of a first look at a cluster (first steps chosen on PET-MAD-S v1.6.0, corrected to them), in the DFT code, 7 runs (112 atoms): 100 to 275 s each on 16 vCPUs (AMD EPYC, AMD EPYC 9755, Intel Xeon).", "PBEsol points that relax a cluster (first steps chosen on PET-MAD-S v1.6.0, corrected to them), in the DFT code (112 atoms): 205 s on 16 vCPUs (AMD EPYC).", "PBEsol points that relax a cluster, in the DFT code, 4 runs (112 atoms): 355 to 620 s each on 16 vCPUs (AMD EPYC, Intel Xeon).", "PBEsol points that relax a cluster (first steps chosen on PET-OMat-S v1.0.0, corrected to them), in the DFT code, 3 runs (112 atoms): 91 to 261 s each on 16 vCPUs (AMD EPYC, Intel Xeon).", "PBEsol points that relax a cluster, with the search for lower states (first steps chosen on PET-MAD-S v1.6.0, corrected to them), in the DFT code (112 atoms): 696 s on 32 vCPUs (AMD EPYC).", "PBEsol points that relax a cluster, with the search for lower states (first steps chosen on PET-OMat-S v1.0.0, corrected to them), in the DFT code (112 atoms): 407 s on 32 vCPUs (Intel Xeon).", "PBEsol points that relax a cluster, with the search for lower states, in the DFT code, 2 runs (112 atoms): 514 to 8,242 s each on 32 vCPUs (AMD EPYC, Intel Xeon).", "r²SCAN+rVV10 points that relax a cluster, with the search for lower states (first steps chosen on PET-MAD-S v1.6.0, corrected to them), in the DFT code (112 atoms): 1,284 s on 32 vCPUs (Intel Xeon).", "RPBE points that relax a cluster, with the search for lower states (first steps chosen on PET-MAD-S v1.6.0, corrected to them), in the DFT code (112 atoms): 1,164 s on 32 vCPUs (AMD EPYC).", "PBEsol single points of a cluster lifted off its slab, with the search for lower states, in the DFT code, 2 runs (4 atoms): 52 to 63 s each on 8 vCPUs (AMD EPYC 9755).", "r²SCAN+rVV10 points that relax a cluster, with the search for lower states (first steps chosen on PET-OMat-S v1.0.0, corrected to them), in the DFT code (112 atoms): 762 s on 32 vCPUs (AMD EPYC).", "RPBE points that relax a cluster, with the search for lower states (first steps chosen on PET-OMat-S v1.0.0, corrected to them), in the DFT code (112 atoms): 823 s on 32 vCPUs (Intel Xeon)."]}